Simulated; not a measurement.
{"property": "nucleation of a metal on a surface: a small cluster, flat against heaped", "metal": "Pd", "atoms": 5, "substrate": "Ti(0001)", "series": ["Pd clusters on Ti(0001), by the number of atoms", "Clusters of 5 atoms on Ti(0001), by the metal", "Clusters of 5 Pd atoms, by the substrate"], "slab": "The slab was cut from the bulk crystal, and its lowest 32 atoms are held. Its cell has 64 atoms.", "method": "Plane-wave PAW DFT, with a dipole correction, a 3×3 k-mesh and 0.15 eV of Gaussian smearing, from which the energies are extrapolated to none. PBEsol (cutoff 420 eV) chose the structures. r²SCAN+rVV10 (450 eV) and RPBE (420 eV) relaxed those again wherever they give a value, with no wider search. Each of these has its own lattice constant, with r²SCAN+rVV10's c/a. In the DFT code each final energy had a search for lower electronic states with collinear spins, which doesn't try every magnetic order. There is no spin–orbit, zero-point or thermal term, and no vibrations were calculated. The free atom is in each method's lowest state, which needn't be the real atom's.", "search": "The learned potentials PET-MAD-S v1.6.0 and PET-OMat-S v1.0.0 (with D3) relaxed 216 random, grown and altered starts, and any that split or came within 4.3 Å of its periodic image was dropped. PBEsol at 420 eV on a 2×2 k-mesh shifted off Γ began to relax 12 of their low structures, and went on with 5, of which 2 had the full settings. A potential also chose some of the relaxations' steps, but every structure here ends on DFT's own forces (at most 0.06 eV/Å, or 0.08 in the other relaxed methods).", "definitions": "A cluster is heaped if an atom sits on top of others, or stands over 1.2 Å above one and clearly further from the slab, so an upright one counts. Any other is called flat, and can be tilted, puckered or even three-dimensional. Either may be a saddle. One under which a bond of the slab has parted counts apart, as reacted. Reactions, alloying and defects weren't searched for. But for their difference, the energies are of the lower of flat and heaped, and a positive binding is a gain.", "known_errors": "This method missed our own marks against measurements. In r²SCAN+rVV10, dimers' binding on metals had a median error of 47% (0.09 eV; always guessing the measured median gives 34%), too strong in 6 of 14, with the right sign in 10 of 11 changes over 0.1 eV. Lone atoms' binding, nearly all on metals, had a median error of 26% (0.53 eV; always guessing the measured median gives 15%), too strong in 21 of 26, with the right sign in 48 of 62 changes over 0.1 eV. Whether the flat cluster of six is the lower gave the observed wetting in 50 of 59 pairs, and wrongly said 'wets' in 9 and 'does not wet' in 0, while guessing that metals alone are wetted gets 50. No nitride, silica or passivated face was among these. A search of twice the effort from another seed, on 25 random pairs of this sort, ended over 0.1 eV lower for 8 of 129 structures and as much higher for 1 (by at most 1.2 eV, or 11% of that one's binding against free atoms). It found 6 forms that the first hadn't, and missed 3. With a denser mesh (and a metal one layer thicker) or a wider sheet, the binding per atom of 12 clusters of four against free atoms moved by at most 0.09 eV (2%). Heaped less flat moved by at most 0.11 eV (10% of its mean size), but for one case whose new search missed the lowest heap, by 2.0 eV.", "doubts": ["Bulk Pd is magnetic in r²SCAN+rVV10 and RPBE, which the real metal isn't.", "Some of these results are doubtful; see the notes after them."], "energies_eV": {"binding per atom, against lone adatoms": {"PBEsol": 0.05, "r²SCAN+rVV10": 0.26, "RPBE": 0.05}, "binding of the last atom, against a lone adatom": {"PBEsol": 0.13, "r²SCAN+rVV10": 0.37, "RPBE": 0.1}, "energy per atom over the bulk metal": {"PBEsol": -1.04, "r²SCAN+rVV10": -0.81, "RPBE": -1.19}, "binding per atom, against free atoms": {"PBEsol": 5.49, "r²SCAN+rVV10": 5.24, "RPBE": 4.29}, "binding against two clusters, of 3 and 2 atoms": {"PBEsol": 0.17, "r²SCAN+rVV10": 0.49, "RPBE": 0.03}}, "agreement_on_the_sign": {"binding per atom, against lone adatoms": "all 3 methods agree"}, "forms_not_found": {"heaped": "Of the heaped structures that PBEsol followed, 1 came too near its periodic image."}, "structures_in_PBEsol": {"surface_cell_ang": [[11.6, 0.0], [5.8, 10.05]], "flat": {"shape": "planar", "raised_atoms": 0, "distances_between_neighbours_ang": [2.74, 2.76, 2.8, 2.8, 2.8], "each_atom's_nearest_in_the_slab_ang": ["Ti 2.46, Ti 2.50, Ti 2.53", "Ti 2.41, Ti 2.55, Ti 2.70", "Ti 2.47, Ti 2.55, Ti 2.78", "Ti 2.48, Ti 2.54, Ti 2.73", "Ti 2.44, Ti 2.51, Ti 2.54"], "heights_over_the_clean_slab's_highest_atom_but_H_ang": [1.79, 1.81, 1.85, 1.87, 1.76], "largest_move_of_a_slab_atom_but_H_ang": 0.26, "atoms'_Hirshfeld_moments_muB": [0.0, 0.0, 0.0, 0.0, 0.0], "moment_of_the_cell_muB": 11.2, "work_function_eV": 4.34, "binding_within_the_cluster_lifted_off_and_frozen_eV": 5.94, "binding_of_that_frozen_cluster_to_the_slab_eV": 21.5, "distance_to_its_periodic_image_ang": 5.1, "atoms_from_its_middle_ang": ["Pd -3.73 -1.45 -0.03", "Pd 1.62 -1.93 -0.01", "Pd 1.23 0.81 0.03", "Pd -0.99 -0.90 0.06", "Pd 1.87 3.47 -0.06"], "nearest_slab_atoms_ang": ["Ti 2.03 -3.25 -1.98", "Ti 0.51 4.42 -1.84", "Ti -3.79 -3.19 -1.77", "Ti 2.07 1.91 -2.01", "Ti -2.39 -0.58 -1.95", "Ti -5.32 -0.63 -1.81", "Ti 3.47 4.45 -1.77", "Ti 0.56 -0.65 -1.94", "Ti 3.34 -0.63 -1.63", "Ti -0.85 -3.05 -1.61", "Ti -0.79 1.81 -1.60"]}}, "lone_adatom": {"binding_against_the_free_atom_eV": {"PBEsol": 5.44, "r²SCAN+rVV10": 4.99, "RPBE": 4.23}, "in_PBEsol": {"each_atom's_nearest_in_the_slab_ang": ["Ti 2.47, Ti 2.47, Ti 2.50"], "heights_over_the_clean_slab's_highest_atom_but_H_ang": [1.75], "largest_move_of_a_slab_atom_but_H_ang": 0.13, "atoms'_Hirshfeld_moments_muB": [0.0], "moment_of_the_cell_muB": 14.2, "work_function_eV": 4.41}}, "free_atom's_unpaired_electrons": {"PBEsol": 0.0, "r²SCAN+rVV10": 0.0, "RPBE": 0.0}, "bulk_metal_cohesive_energy_eV": {"PBEsol": 4.44, "r²SCAN+rVV10": 4.44, "RPBE": 3.09}, "clean_slab_in_PBEsol": {"work_function_eV": 4.47}, "other_runs": "Those of the lone adatom, the clean slab and the other references are in this pair's record of two atoms, and each smaller cluster's in its own.", "notes_on_the_results": {"doubts": ["With 4 and 5 Pd a learned potential gave a lower structure that came too near its periodic image, such as an endless chain, so a larger cell may hold a lower and longer shape.", "The program questioned the state or energy of the lone adatom in PBEsol (unconfirmed_state), the flat cluster of 4 in PBEsol (unconfirmed_state), the flat cluster in PBEsol (unconfirmed_state) and the clean slab in PBEsol (unconfirmed_state).", "The clean slab is magnetic in PBEsol, r²SCAN+rVV10 and RPBE, which may be an artefact, and the energies there include whatever of that magnetism the metal quenches."]}, "run_times": ["search for a cluster's structures on the learned potential PET-MAD-S v1.6.0 (69 atoms): 822 s on 8 vCPUs (AMD EPYC).", "search for a cluster's structures on the learned potential PET-OMat-S v1.0.0 (69 atoms): 404 s on 8 vCPUs (AMD EPYC).", "PBEsol points of a first look at a cluster (first steps chosen on PET-MAD-S v1.6.0, corrected to them), in the DFT code, 7 runs (69 atoms): 22 to 32 s each on one H100.", "PBEsol points of a first look at a cluster (first steps chosen on PET-OMat-S v1.0.0, corrected to them), in the DFT code, 5 runs (69 atoms): 20 to 29 s each on one H100.", "PBEsol points that relax a cluster (first steps chosen on PET-MAD-S v1.6.0, corrected to them), in the DFT code, 3 runs (69 atoms): 21 to 69 s each on one H100.", "PBEsol points that relax a cluster, with the search for lower states (first steps chosen on PET-MAD-S v1.6.0, corrected to them), in the DFT code (69 atoms): 75 s on one H100.", "PBEsol points that relax a cluster, with the search for lower states (first steps chosen on PET-OMat-S v1.0.0, corrected to them), in the DFT code (69 atoms): 67 s on one H100.", "r²SCAN+rVV10 points that relax a cluster, with the search for lower states (first steps chosen on PET-MAD-S v1.6.0, corrected to them), in the DFT code (69 atoms): 59 s on one H100.", "RPBE points that relax a cluster, with the search for lower states (first steps chosen on PET-MAD-S v1.6.0, corrected to them), in the DFT code (69 atoms): 45 s on one H100.", "PBEsol single points of a cluster lifted off its slab, with the search for lower states, in the DFT code (5 atoms): 15 s on one H100."]}